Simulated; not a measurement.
{"reaction": "MoOF4 + HOSiH2OSiH2OH → Mo(OSiH2OSiH2OH)(OH)F4", "site": "HOSiH2OSiH2OH stands for a pair of neighbouring silanols. The surface is silica.", "what": "Addition across Mo=O. It was sought as a relay, in which the first OH binds to the molecule's centre and gives its H to the second OH, which gives its own to the ligand.", "about": "In area-selective deposition, unwanted growth often starts at a few sites or flaws of the surface that should stay bare. This is one first reaction at such a site, of a precursor, a fragment of one, an inhibitor, a co-reactant or a by-product. The second reactant is a small molecule that stands for one site of a surface, and its other groups only cap the bonds that would go on into the solid. It's free in the gas, so it lacks the solid's stiffness, crowding and neighbouring sites, and a cap that bends round and binds can set a value or a trend. Each molecule is taken as a monomer, though some dimerise, as many of Al's do. The entropies and rates are those of two free molecules, so they don't give a chance of sticking to a surface. The reaction was listed by rule, so the same pair may react faster in another way, and its molecules may never have been made. A complex may be held by a cap, and needn't be the lowest. Formulas show which atoms were joined at the start, and no multiple bonds.", "method": {"program": "PySCF 2.15.1, in Gaussian basis sets with density fitting. Elements beyond Kr have scalar-relativistic core potentials, and lighter ones no relativity.", "search": "The learned potential OrbMol-v2 searched each molecule's shapes, conformers and spins. It sought the path from random guesses with the bonds half made, and by drawing the free molecules together, and followed each saddle down on both sides. Isomers of one complex are taken to interconvert freely.", "structures": "The lowest few forms of each molecule and the lowest path's saddles were relaxed in ωB97X-D3(BJ), in def2-TZVP with def2-SVP on C and H. So were that path's intermediates, and the reactants' complex and the deepest one where the potential binds them by over 34 kJ/mol, in one whole spin. That functional also gave the harmonic vibrations (by finite differences), the dipoles, the Mayer bond orders and the Hirshfeld charges, whose free atoms are spherical, spin-restricted Hartree–Fock ones.", "energies": "Single points on those structures in def2-TZVPD, with no counterpoise correction. ωB97M-V is the main method, and each molecule has the spin that is lowest in it. Open shells are unrestricted, and so is a singlet saddle, pair's complex or molecule with a partly filled d shell, where ωB97X-D3(BJ) finds that lower. Those states were tested for stability only in that functional, from which the others start. The d⁰ molecules of Cr, Ru and Os were tested too, unless a doubt says otherwise, but are taken as open shells only where all four functionals prefer that by 8 kJ/mol or more, since exact exchange favours it. Other singlet molecules are restricted and untested. r²SCAN has no exact exchange, and usually puts barriers too low. Spin–orbit coupling is left out, but for the levels of free O, OH and halogen atoms, which are from separate first-order PBE0 runs in our DFT code.", "thermal_terms": "Ideal gases at 1 bar, of rigid rotors with unscaled harmonic vibrations, each in one conformer. The entropy of modes under about 100 cm⁻¹ is damped by Grimme's formula. All the methods share these terms.", "rates": "Transition-state theory from the free reactants over each saddle, with Eckart's tunnelling. That is in series with their meeting, as hard spheres 5 Å across, and with the products' parting, by detailed balance with such a meeting (or for a single product, with its falling apart at kT/h). They're forward rates, in the limit of high pressure, with any complex in a steady state. An error of 10 kJ/mol changes one eightfold at 300 °C. The shared entropies' error can be tenfold too, and isn't in the spread."}, "known_errors": ["Against measurements on small molecules, ωB97M-V missed three of our five marks. Its reaction enthalpies are off by 7 kJ/mol on average (8%) in 27 cases with no transition metal, which passed, and by 20 (24%) in 14 with one, which missed. Its 16 rates of abstraction are off threefold on average, which passed. Its 12 other rates are off twentyfold, and their changes between like cases by 106%, which missed. The worst are its only two of transition metals: Ti(NMe2)4 with NH3 is ten million times too slow, for no known reason, and Fe(CO)4 with H2, which changes spin, 20,000 times too fast. Its 20 activation energies are off by 7 kJ/mol (42%), which missed. In that order CCSD(T), which lacks that Ti case, is off by 6%, 16%, elevenfold, eightfold and 21%. Four more cases have no calculated rate. Nearly all the rates are of silanes and germanes, and none is of Mo, W, Ru, Rh or Ir, nor of an exchange between centres, a silylation, an addition to an oxo or a transfer of O.", "In 47 random cases with a rate, most of them small, a separate search from other random starts gave one over ten times higher in 1 (2%), by 300,000 times, and over ten times lower in 2.", "DFT refines only the potential's lowest saddle for a stage, unless that fails. ", "No site's model was checked against a measurement on a surface. So a small difference between two sites may be chance."], "molecules": {"MoOF4": {"spin": "singlet", "charges_e": ["Mo +1.13"], "dipole_D": 0.24, "symmetry_number": 4}, "HOSiH2OSiH2OH": {"spin": "singlet", "reacting_bonds": ["H–O 0.97 Å, order 0.93", "H–O 0.96 Å, order 0.94"], "dipole_D": 2.44, "symmetry_number": 1}, "Mo(OSiH2OSiH2OH)(OH)F4": {"spin": "singlet", "reacting_bonds": ["Mo–O 1.83 Å, order 1.02", "H–O 1.00 Å, order 0.86", "H–O 0.97 Å, order 0.91"], "charges_e": ["Mo +1.09"], "dipole_D": 4.66, "symmetry_number": 1}}, "the_parted_bond_in_the_product": "H–O 3.83 Å, order 0.00", "reaction_enthalpy_at_298_K_kJ_mol": {"ωB97M-V": 0.8, "PW6B95-D3(BJ)": -7.6, "PBE0-D3(BJ)": -9.8, "r²SCAN-D4": -27.5, "range": "28.3 kJ/mol, 248% of their mean size", "signs": "too near zero to tell"}, "of_which_zero_point_kJ_mol": 6.3, "reaction_entropy_at_298_K_J_mol_K": -193.5, "ωB97M-V_reaction_free_energy_at_1_bar_kJ_mol": {"100 °C": 73.4, "200 °C": 93.2, "300 °C": 112.8, "400 °C": 132.3}, "paths": [{"whole_spin": "singlet", "tries": 176, "path": "The lowest found. A lower one may exist.", "stages": [{"saddle_between": "the reactants' complex and the product, by descents on the potential, whose saddle is like this one", "imaginary_mode_cm-1": "318i", "enthalpy_over_the_free_reactants_at_298_K_kJ_mol": {"signs": "agree"}, "of_which_zero_point_kJ_mol": 2.8, "entropy_at_298_K_J_mol_K": -213.6, "parting": ["H–O 1.82 Å, order 0.07", "H–O 1.08 Å, order 0.69"], "forming": ["Mo–O 1.98 Å, order 0.69", "H–O 1.39 Å, order 0.28", "H–O 1.00 Å, order 0.86"], "charge_on_the_first_reactants_atoms_e": -0.23, "structure_Å": "Mo 0.00 0.00 0.00; F 1.79 0.56 -0.24; F -0.54 1.59 -0.73; F 0.17 0.80 1.71; F -1.71 -0.47 0.46; O 0.08 -0.96 -1.43; O 0.76 -1.55 0.96; H 1.09 -2.86 -0.25; Si 2.17 -1.55 1.81; H 2.61 -0.24 2.29; H 2.08 -2.56 2.89; O 3.29 -2.13 0.71; Si 3.21 -2.44 -0.86; H 3.45 -1.30 -1.76; H 3.97 -3.65 -1.21; O 1.52 -2.87 -1.15; H 0.92 -2.06 -1.54"}], "lowest_complexes_found": [{"what": "the reactants' complex", "enthalpy_over_the_free_reactants_at_298_K_kJ_mol": {"ωB97M-V": -78.9, "PW6B95-D3(BJ)": -77.1, "PBE0-D3(BJ)": -71.9, "r²SCAN-D4": -75.7, "range": "7.0 kJ/mol, 9% of their mean size", "signs": "agree"}, "entropy_at_298_K_J_mol_K": -178.0, "parting": ["H–O 0.97 Å, order 0.90", "H–O 0.97 Å, order 0.92"], "forming": ["Mo–O 2.37 Å, order 0.28", "H–O 4.53 Å, order 0.00", "H–O 2.53 Å, order 0.03"], "charge_on_the_first_reactants_atoms_e": -0.07}]}], "rates": {"°C": [100, 200, 300, 400], "log10_rate_constant_cm3_per_molecule_and_s": {"ωB97M-V": [-24.3, -22.7, -21.6, -20.8], "PW6B95-D3(BJ)": [-23.6, -22.1, -21.1, -20.4], "PBE0-D3(BJ)": [-23.2, -21.8, -20.9, -20.2], "r²SCAN-D4": [-21.2, -20.2, -19.6, -19.1], "range": [3.1, 2.5, 2.0, 1.7]}, "ωB97M-V_log10_chance_per_collision": [-14.8, -13.2, -12.2, -11.4], "ωB97M-V_limited_at_300_°C_by": "a saddle", "ωB97M-V_tunnelling_factor_at_the_highest_saddle": [1.1, 1.0, 1.0, 1.0]}, "doubts": ["Only paths on which the neighbouring OH passes the proton on were sought here, and the direct one may be lower."], "run_times": ["search over shapes, conformers and spins, with the learned potential OrbMol-v2, 3 runs (6 to 17 atoms): 22 to 84 s each on 4 vCPUs (AMD EPYC, Intel Xeon).", "ωB97X-D3(BJ) relaxations and vibrations, and single points in four functionals, in PySCF, 2 runs (6 to 11 atoms): 175 to 267 s each on 8 vCPUs (AMD EPYC).", "ωB97X-D3(BJ) relaxations and vibrations, and single points in four functionals, in PySCF (17 atoms): 2,109 s on 16 vCPUs (AMD EPYC).", "search for a reaction's path, with the learned potential OrbMol-v2, 2 runs (17 atoms): 517 to 639 s each on 16 vCPUs (AMD EPYC).", "ωB97X-D3(BJ) saddle search and vibrations, and single points in four functionals, in PySCF (17 atoms): 1,638 s on 16 vCPUs (AMD EPYC).", "ωB97X-D3(BJ) relaxation of a complex, its vibrations, and single points in four functionals, in PySCF (17 atoms): 2,859 s on 16 vCPUs (AMD EPYC)."]}